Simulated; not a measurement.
{"formula": "Ba2CmReO6", "space_group": "Fm-3m", "property": "plasma frequency and Fermi velocity", "method": {"name": "r²SCAN", "program": "The DFT code and BoltzTraP2 26.3.1", "known_error": "In our tests on 28 metals, its plasma frequencies missed the measured ones by 13% in the median and were mostly too high, most of all in the magnets Fe and FeSn, at 1.7 and 2.6 times the measured."}, "notes": ["BoltzTraP2 interpolated the bands from 120 irreducible k-points. The sums over the Fermi surface are at 300 K, without spin–orbit coupling. The plasma frequency is Drude's, unscreened. All electrons are taken to have one mean free path λ, which isn't calculated. Correlations that make electrons heavier are left out.", "In reality an actinide's 5f bands are much changed by spin–orbit coupling and by correlation, which are left out, so these figures are only a rough guide wherever those bands reach the Fermi level.", "These are the figures of the magnetic order that is given, and can change much with that order.", "The remaining notes are on the crystal's structure and ground state.", "Nearly all the compounds of Cm from which the hull is built are copies of like elements' compounds, so a missing competing phase is likelier than usual.", "Without a U, r²SCAN can turn an insulating oxide or halide with moments into a metal.", "The magnetic orders were compared without spin–orbit coupling, which is strong on Re, and can change which is lowest.", "r²SCAN can give a metal moments that are too large, or that the real one lacks, and can choose the wrong order."], "values": {"plasma_frequency_eV": 1.9, "rms_fermi_velocity_1e5_m_per_s": 2.39, "resistivity_times_mean_free_path_1e-16_ohm_m2": 33.7, "spin_polarisation_of_current_percent": -100}, "structure": {"cell": {"a": 8.503}, "sites": [["Ba", "8c", 0.25, 0.25, 0.25], ["Cm", "4a", 0, 0, 0], ["Re", "4b", 0.5, 0.5, 0.5], ["O", "24e", 0.2692, 0, 0]], "relaxed_in": "r²SCAN", "starting_structure": "a guess, made by putting other elements into another crystal's structure, with its cell estimated from like compounds, by learned potentials and a fit to DFT's volumes"}, "ground_state": {"method": "r²SCAN", "program": "dft", "energy_above_hull_meV_per_atom": 5, "magnetic_order": "ferrimagnetic"}, "notes_on_the_results": {"notes": ["The mean plasma frequency is 0.00 eV for the majority spin and 1.90 eV for the minority spin, which add in squares. In these sums the two spins have 0.00 and 0.37 states per eV and atom. With one relaxation time, the current's spin polarisation is 100%, in favour of the minority spin."]}, "run_times": {"this_property": ["r²SCAN single point with band energies (10 atoms, 8×8×8 k-mesh, bands at 29 k-points, spin-polarised): 64 s on 4 vCPUs (Intel Xeon).", "r²SCAN single point with band energies, 4 runs (10 atoms, 8×8×8 k-mesh, spin-polarised): from 13 s (bands at 56 k-points) to 38 s (bands at 320 k-points) on 16 vCPUs, summing to 95 s.", "BoltzTraP2, band interpolation and Boltzmann transport, 3 runs (10 atoms, 4 bands): from 3 s (29 irreducible k-points) to 3 s (120 irreducible k-points) on 4 vCPUs (AMD EPYC), summing to 9 s.", "Together these used 30 vCPU-minutes."]}}